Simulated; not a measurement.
{"formula": "Ac3RuO8", "space_group": "C2/m", "property": "magnetic ground state among collinear orders", "method": {"name": "r²SCAN", "program": "dft", "known_error": "On insulators without a U in our tests, it told rightly whether a magnet has a net moment or is an antiferromagnet in 124 of 135, missed measured ordered moments by 0.4 μB on average, and gave an order to 9 of 22 that really have none."}, "notes": ["The moments are spins alone, and a site's is that within a sphere whose radius is about 0.4 of its atom's shortest bond. That holds only a third to three quarters of a 4d or 5d ion's spin.", "A label such as O4 counts that element's sites, in the structure's order.", "The values with spin–orbit coupling rest on a further run, with no atom moved and the spins started along c. All the others leave it out.", "The magnetic orders were compared without spin–orbit coupling, which is strong on Ru, and can change which is lowest."], "caution": "Some of these results are doubtful; see the notes after them.", "values": {"magnetic_order": "antiferromagnetic", "kind_of_order_is_decided_in_this_method": true, "net_moment_μB_per_formula_unit": 0.0, "site_moments_μB": {"Ru": [0.47, -0.47], "O4": [0.04, -0.04], "O5": [0.09, -0.09], "O6": [0.03, -0.03], "O7": [0.07, -0.07]}, "with_spin_orbit": {"sizes_of_spin_moments_μB": {"Ru": 0.47}}, "without_it_on_the_same_k_points": {"sizes_of_spin_moments_μB": {"Ru": 0.47}}, "list_of_orders": [{"order": "the ground state's order (spins opposed in all of the Ru–Ru pairs at 5.39 Å, all at 5.59 Å and all at 5.72 Å)", "energy_meV_per_magnetic_atom": -6.7}, {"order": "spins opposed in none of the Ru–Ru pairs at 5.39 Å, none at 5.59 Å and all at 5.72 Å", "energy_meV_per_magnetic_atom": -5.8}, {"order": "spins opposed in all of the Ru–Ru pairs at 5.39 Å, none at 5.59 Å and all at 5.72 Å", "energy_meV_per_magnetic_atom": -3.7}, {"order": "spins opposed in all of the Ru–Ru pairs at 5.39 Å, none at 5.59 Å and none at 5.72 Å", "energy_meV_per_magnetic_atom": -3.6}, {"order": "parallel spins", "energy_meV_per_magnetic_atom": 0}]}, "structure": {"cell": {"a": 12.995, "b": 8.928, "c": 6.232, "beta": 92.65}, "sites": [["Ac", "4i", 0.1076, 0, 0.2763], ["Ac", "8j", 0.122, 0.2693, 0.769], ["Ru", "4i", 0.3259, 0, 0.747], ["O", "4g", 0, 0.1574, 0], ["O", "4h", 0, 0.1706, 0.5], ["O", "4i", 0.1699, 0, 0.6909], ["O", "4i", 0.2844, 0, 0.0308], ["O", "4i", 0.3164, 0, 0.4463], ["O", "4i", 0.4627, 0, 0.7773], ["O", "8j", 0.1838, 0.2868, 0.2429]], "relaxed_in": "r²SCAN", "starting_structure": "a guess, made by putting other elements into another crystal's structure, and relaxing or resizing it with learned potentials"}, "ground_state": {"method": "r²SCAN", "program": "dft", "energy_above_hull_meV_per_atom": 29}, "notes_on_the_results": {"notes": ["By their coarse meshes of k-points, the list's energies can be several meV off.", "Spins are opposed in all of the Ru–Ru pairs at 5.39 Å and in all at 5.59 Å. The spins form alternating (001) layers, 3.1 Å apart.", "This is the lowest state found from 13 collinear starts. The list's distances and energies, per Ru, are from rougher runs with fewer k-points, on the structure relaxed from parallel spins. With the full k-points, and relaxed only where that promised a gain, this state lies 6.7 meV per Ru below parallel spins. Relaxing this order promised next to no gain, so its structure is the one to which the parallel start relaxed. The list leaves out further states, from −3.6 up.", "Without a U, the gap in r²SCAN of a compound with moments on an open d shell can be several times too narrow."]}}